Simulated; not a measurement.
{"series": "Adsorption of MeCHO on H-ended (100) faces", "what_changes": "the semiconductor", "about": "These values are gathered from the members' own records, and the series may have further members that aren't given here. A pair of members is compared in the methods that have both. The methods disagree on it if two put it in opposite orders, each by more than any stated margin, and it's otherwise too close to tell if one is within that margin. Signs are counted likewise. A percentage is null where the mean size is within the margin. Agreement between methods doesn't show that they're right.", "quantities": [{"quantity": "adsorption energy, in eV", "methods_and_checks": ["Plane-wave PAW DFT, with one adsorbate in a periodic slab's cell. A learned potential proposed the poses, r²SCAN+rVV10 relaxed the best, and the other functionals took its lowest structure, which they relaxed again on metals and left as it was elsewhere, so another form may be lower in them. Each value is for the lowest structure found in which the adsorbate stays whole, counted from the clean slab and the free adsorbate, and is negative for binding. A member that reacted in every start, or in effect in its lowest structure, is missing. Reactions weren't searched for and no barrier was calculated, so a member with no remark on a lower product may be only metastable too. Members can also differ in their cell, as each one's coverage shows, and unlike surfaces in their slab's thickness and in how fully they're ended."], "members": [{"member": "diamond(100)-(2×1), with one H on each dimer atom", "note": "1.0 per nm²; no bond to the surface; its class is unchecked against measurements", "r²SCAN+rVV10": -0.26, "rev-vdW-DF2": -0.21, "RPBE-D3": -0.24, "HSE06-D3": -0.24, "ωB97M-V": -0.29}, {"member": "Si(100)-(2×1), with one H on each dimer atom", "note": "0.8 per nm²; no bond to the surface; the search also met a lower product of a reaction, at -1.84 eV in r²SCAN+rVV10; its class is unchecked against measurements", "r²SCAN+rVV10": -0.31, "rev-vdW-DF2": -0.28, "RPBE-D3": -0.22, "HSE06-D3": -0.31, "ωB97M-V": -0.38}, {"member": "Si₀.₅Ge₀.₅(100)-(2×1), with one H on each dimer atom", "note": "0.8 per nm²; no bond to the surface; the search also met a lower product of a reaction, at -1.87 eV in r²SCAN+rVV10; its class is unchecked against measurements", "r²SCAN+rVV10": -0.32, "rev-vdW-DF2": -0.28, "RPBE-D3": -0.24, "HSE06-D3": -0.32, "ωB97M-V": -0.38}], "agreement": {"margin": 0.05, "all methods": {"on_each_member's_sign": {"agree": 3, "disagree": 0}, "on_each_pair's_order": {"agree": 0, "disagree": 0, "too_close_to_tell": 3}}, "rev-vdW-DF2 against r²SCAN+rVV10": {"on_each_member's_sign": {"agree": 3, "disagree": 0}, "on_each_pair's_order": {"agree": 1, "disagree": 0, "too_close_to_tell": 2}, "mean_difference": 0.04, "mean_absolute_difference_as_percent_of_the_mean_size": 13.5, "mean_absolute_difference_in_changes_between_members_as_percent_of_their_mean_size": null}, "RPBE-D3 against r²SCAN+rVV10": {"on_each_member's_sign": {"agree": 3, "disagree": 0}, "on_each_pair's_order": {"agree": 0, "disagree": 0, "too_close_to_tell": 3}, "mean_difference": 0.0633, "mean_absolute_difference_as_percent_of_the_mean_size": 21.3, "mean_absolute_difference_in_changes_between_members_as_percent_of_their_mean_size": null}, "HSE06-D3 against r²SCAN+rVV10": {"on_each_member's_sign": {"agree": 3, "disagree": 0}, "on_each_pair's_order": {"agree": 1, "disagree": 0, "too_close_to_tell": 2}, "mean_difference": 0.00667, "mean_absolute_difference_as_percent_of_the_mean_size": 2.2, "mean_absolute_difference_in_changes_between_members_as_percent_of_their_mean_size": null}, "ωB97M-V against r²SCAN+rVV10": {"on_each_member's_sign": {"agree": 3, "disagree": 0}, "on_each_pair's_order": {"agree": 1, "disagree": 0, "too_close_to_tell": 2}, "mean_difference": -0.0533, "mean_absolute_difference_as_percent_of_the_mean_size": 18.0, "mean_absolute_difference_in_changes_between_members_as_percent_of_their_mean_size": null}}}]}